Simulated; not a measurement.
{"series": "Local modes of Hf_Y–O_i in bixbyite Y₂O₃, by charge", "what_changes": "the charge", "about": "These values are gathered from the members' own records, and the series may have further members that aren't given here. A pair of members is compared in the methods that have both. The methods disagree on it if two put it in opposite orders, each by more than any stated margin, and it's otherwise too close to tell if one is within that margin. Signs are counted likewise. A percentage is null where the mean size is within the margin. Agreement between methods doesn't show that they're right.", "quantities": [{"quantity": "the harmonic wavenumber of the highest local vibrational mode of the defect's light atoms and their neighbours, in cm⁻¹", "methods_and_checks": ["Plane-wave PAW DFT in VASP, by finite displacements, in cells of 64 to 224 sites. Each method relaxes the defect itself, on one fixed lattice. A mode counts as local only outside the host's phonon bands, so a defect with none may still vibrate faster than one whose mode lies in a gap between them. Another method's value is for the mode that is highest in r²SCAN, though it may not be that method's own highest. It's r²SCAN's value times their ratio, which may be from a smaller cell or fewer k-points. A small v is a vacancy. For modes of heavier atoms, r²SCAN passed a check against 45 measured lines in semiconductors, with none in an oxide. It found no mode for one. Its harmonic values of the rest were 2.0% off on average and 9% at worst, and its changes between defects in one host were 8% off, with the right sign in 269 of the 270 that were over 3%. HSE06 was about 2% off, and PBEsol and RPBE 3 to 4% too low."], "members": [{"member": "-2", "note": "In r²SCAN it lies 11% above the host's phonon bands. The light atom with the largest share is O (31%), which is nearest to Hf at 2.07 Å and Y at 2.25 Å.", "r²SCAN": 685.0, "HSE06": 687.0, "PBEsol": 659.0, "RPBE": 670.0}, {"member": "-1", "note": "In r²SCAN it lies 11% above the host's phonon bands. The light atom with the largest share is O (36%), which is nearest to Hf at 2.06 Å and Y at 2.25 Å.", "r²SCAN": 685.0, "HSE06": 688.0, "PBEsol": 660.0, "RPBE": 669.0}, {"member": "+1", "note": "In r²SCAN it lies 48% above the host's phonon bands. The light atom with the largest share is O (47%), which is nearest to O at 1.48 Å and Hf at 2.13 Å.", "r²SCAN": 915.0, "HSE06": 1000.0, "PBEsol": 906.0, "RPBE": 875.0}], "agreement": {"margin": 10.0, "all methods": {"on_each_member's_sign": {"agree": 3, "disagree": 0}, "on_each_pair's_order": {"agree": 2, "disagree": 0, "too_close_to_tell": 1}}, "HSE06 against r²SCAN": {"on_each_member's_sign": {"agree": 3, "disagree": 0}, "on_each_pair's_order": {"agree": 2, "disagree": 0, "too_close_to_tell": 1}, "mean_difference": 30.0, "mean_absolute_difference_as_percent_of_the_mean_size": 3.9, "mean_absolute_difference_in_changes_between_members_as_percent_of_their_mean_size": 36.1}, "PBEsol against r²SCAN": {"on_each_member's_sign": {"agree": 3, "disagree": 0}, "on_each_pair's_order": {"agree": 2, "disagree": 0, "too_close_to_tell": 1}, "mean_difference": -20.0, "mean_absolute_difference_as_percent_of_the_mean_size": 2.6, "mean_absolute_difference_in_changes_between_members_as_percent_of_their_mean_size": 7.4}, "RPBE against r²SCAN": {"on_each_member's_sign": {"agree": 3, "disagree": 0}, "on_each_pair's_order": {"agree": 2, "disagree": 0, "too_close_to_tell": 1}, "mean_difference": -23.7, "mean_absolute_difference_as_percent_of_the_mean_size": 3.1, "mean_absolute_difference_in_changes_between_members_as_percent_of_their_mean_size": 10.9}}}]}